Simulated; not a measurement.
{"property": "ideal strength in uniaxial strain", "host": "NbN", "host_structure": "rock-salt", "load": "uniaxial strain normal to (1 1 0)", "series": ["Ideal strengths of rock-salt NbN", "The ideal strength of rock-salt crystals in uniaxial strain normal to (1 1 0)"], "definition": "The crystal is stretched along z, the normal to (1 1 0), with that plane's lattice held, as in a film on a rigid substrate. Its atoms relax, and its planes may slide. The x axis is along [0 0 1]. The ideal strength is the first peak of the true stress against the engineering strain, along a path that keeps the cell's periodicity and the symmetry that the load leaves. It is an upper bound for a crystal with no defects, and real ones usually fail far below it.", "method": "r²SCAN, PBEsol and RPBE each relaxed the crystal and followed its own path, in VASP 6.6.1 (a patched build), in a cell of 2 atoms with 6,859 k-points and Methfessel–Paxton smearing of 0.2 eV. All values are from plane waves to 600 eV and the PAW datasets Nb_sv_GW and N_GW_new. Stresses were corrected for the basis's Pulay stress. An optimiser of ours relaxed whatever the load's symmetry leaves free, until what was left should change the stress by about 1% or 0.02 GPa, though a point, even the peak, can be some 6% high where the crystal is about to give way. A fall of under 2% or 0.12 GPa isn't counted as a peak. The peak is the highest calculated point, so its strain can be off by half a step, and its stress can be about 2% low. The runs had no spin, and at the highest stress a start from parallel moments found no lower state. There is no spin–orbit coupling, zero-point motion or temperature.", "known_errors": "Values of this sort haven't been checked against measurements. In a sample of cases, a finer k-mesh with less smearing moved most peaks by under 1%, but several metals' by up to 7%. Where a curve pauses, the mesh can also decide whether that pause counts as the first peak, and so change the value severalfold. Single points in a second code, our DFT code, on the same structures gave most peak stresses within 2%, and all over 1 GPa within 6%. A metal's first slope is less certain than its peak. ", "doubts": ["Some of these results are doubtful; see the notes after them."], "peak_stress_GPa": {"r2SCAN": 49.7, "PBEsol": 51.4, "RPBE": 43.4}, "agreement": "The methods span 8 GPa, or 17% of their mean size.", "strain_at_the_peak_percent": {"r2SCAN": 39.0, "PBEsol": 33.0, "RPBE": 33.0}, "how_the_path_ends": {"r2SCAN, PBEsol and RPBE": "The stress passes through a smooth peak."}, "earlier_instability": "Whether a distortion that the path forbids sets in earlier wasn't tested.", "peak_stress_over_modulus_under_this_load_r2SCAN": 0.103, "unstrained_crystal": {"space_group": "Fm-3m (225)", "conventional_cell_to_which_the_indices_refer": {"r2SCAN": {"a_ang": 4.411}, "PBEsol": {"a_ang": 4.381}, "RPBE": {"a_ang": 4.442}}, "modulus_under_this_load_from_the_elastic_constants_r2SCAN_GPa": 481, "the_same_from_a_parabola_through_the_path's_first_three_points_r2SCAN_GPa": 479, "structure_r2SCAN": {"cell_ang": [[2.206, -1.56, 1.56], [2.206, 1.56, 1.56], [0.0, 0.0, 3.119]], "atoms_ang": ["Nb 0.000 0.000 0.000", "N 2.206 0.000 3.119"]}}, "path_r2SCAN": {"columns": ["strain_percent", "stress_GPa", "energy_meV_per_atom", "volume_change_percent", "the_Nb–N_bond_that_stretches_most_ang"], "rows": ["0.0 | 0.0 | 0.0 | 0.0 | 2.206", "1.2 | 5.54 | 2.3 | 1.2 | 2.219", "3.0 | 13.1 | 13.6 | 3.0 | 2.239", "6.0 | 22.9 | 50.4 | 6.0 | 2.273", "9.0 | 29.9 | 103.9 | 9.0 | 2.307", "12.0 | 33.7 | 168.4 | 12.0 | 2.342", "15.0 | 35.8 | 238.4 | 15.0 | 2.377", "18.0 | 38.6 | 313.1 | 18.0 | 2.412", "21.0 | 41.7 | 393.9 | 21.0 | 2.448", "24.0 | 44.5 | 480.6 | 24.0 | 2.484", "27.0 | 47.0 | 572.7 | 27.0 | 2.521", "30.0 | 48.6 | 669.0 | 30.0 | 2.558", "33.0 | 49.4 | 767.7 | 33.0 | 2.595", "36.0 | 49.7 | 867.5 | 36.0 | 2.633", "39.0 | 49.7 | 967.6 | 39.0 | 2.671", "42.0 | 49.4 | 1067.5 | 42.0 | 2.709", "45.0 | 48.8 | 1166.3 | 45.0 | 2.747", "48.0 | 48.0 | 1263.6 | 48.0 | 2.786"]}, "path_PBEsol_strain_percent_and_stress_GPa": "0.0 0.02; 1.2 5.83; 3.0 13.8; 6.0 24.3; 9.0 32.0; 12.0 36.9; 15.0 39.7; 18.0 42.3; 21.0 45.4; 24.0 48.1; 27.0 50.1; 30.0 51.1; 33.0 51.4; 36.0 51.4; 39.0 51.1; 42.0 50.6; 45.0 49.9", "path_RPBE_strain_percent_and_stress_GPa": "0.0 0.0; 1.2 5.06; 3.0 11.9; 6.0 20.9; 9.0 27.4; 12.0 31.2; 15.0 33.3; 18.0 35.6; 21.0 38.2; 24.0 40.5; 27.0 42.3; 30.0 43.2; 33.0 43.4; 36.0 43.4; 39.0 43.2; 42.0 42.7; 45.0 42.1", "at_the_highest_stress_r2SCAN": {"space_group": "Immm (71)", "stresses_xx_yy_zz_yz_xz_xy_GPa_tension_positive": [47.2, 29.0, 49.7, 0.0, 0.0, 0.0], "bonds_in_the_cell_with_their_lengths_unstrained_and_here_ang": ["4 Nb–N: 2.21 to 2.67", "2 Nb–N: 2.21 to 2.21"], "structure": {"cell_ang": [[2.206, -1.56, 2.168], [2.206, 1.56, 2.168], [0.0, 0.0, 4.336]], "atoms_ang": ["Nb 0.000 0.000 0.000", "N 2.206 0.000 4.336"]}}, "notes_on_the_results": {"doubts": ["In r²SCAN this structure is unstable, or nearly so, even with no load: its lowest phonon is 10.63i THz at q = (1, 0, 0), and its stiffness's least eigenvalue 65 GPa. So the values are those of a crystal that may distort only as far as its cell and symmetry allow."]}, "run_times": ["r²SCAN relaxation of the crystal, in VASP (2 atoms): 236 s on 16 vCPUs (AMD EPYC).", "r²SCAN relaxations along the path, in VASP (2 atoms): 1,121 s on 16 vCPUs (Intel Xeon).", "r²SCAN single point at the peak, and a trial of moments, in VASP (2 atoms): 422 s on 16 vCPUs (AMD EPYC).", "r²SCAN phonons and stiffness of the unstrained crystal, in VASP (32 atoms): 1,717 s on 32 vCPUs (AMD EPYC).", "PBEsol relaxation of the crystal, in VASP (2 atoms): 28 s on 16 vCPUs (Intel Xeon).", "PBEsol relaxations along the path, in VASP (2 atoms): 389 s on 16 vCPUs (Intel Xeon).", "RPBE relaxation of the crystal, in VASP (2 atoms): 28 s on 16 vCPUs (AMD EPYC).", "RPBE relaxations along the path, in VASP (2 atoms): 568 s on 16 vCPUs (AMD EPYC)."]}